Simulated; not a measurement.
{"series": "Local modes of N_O–H_i(+2) across hosts", "what_changes": "the host", "about": "These values are gathered from the members' own records, and the series may have further members that aren't given here. A pair of members is compared in the methods that have both. The methods disagree on it if two put it in opposite orders, each by more than any stated margin, and it's otherwise too close to tell if one is within that margin. Signs are counted likewise. A percentage is null where the mean size is within the margin. Agreement between methods doesn't show that they're right.", "quantities": [{"quantity": "the harmonic wavenumber of the highest local vibrational mode of the defect's light atoms and their neighbours, in cm⁻¹", "methods_and_checks": ["Plane-wave PAW DFT in VASP, by finite displacements, in cells of 64 to 224 sites. Each method relaxes the defect itself, on one fixed lattice. A mode counts as local only outside the host's phonon bands, so a defect with none may still vibrate faster than one whose mode lies in a gap between them. Another method's value is for the mode that is highest in r²SCAN, though it may not be that method's own highest. It's r²SCAN's value times their ratio, which may be from a smaller cell or fewer k-points. A small v is a vacancy. For modes of H, r²SCAN passed a check against 43 measured lines, mostly stretches, in Si, Ge, III–V and II–VI compounds and oxides. Taking the anharmonic fundamental where one is given, it was 3.3% off on average and 12% at worst, and its changes between defects in one host were 15% off, with the right sign in all 61 that were over 3%. Ten of those stretches have only a harmonic value, which was 5% too high on average. With the same anharmonic shifts, HSE06 was about 4% off (mostly too high), PBEsol 6% (mostly too low) and RPBE 3%."], "members": [{"member": "hafnon, HfSiO₄", "note": "In r²SCAN it lies 194% above the host's phonon bands. The light atom with the largest share is H (94%), which is nearest to N at 1.03 Å.", "r²SCAN": 3284.0, "HSE06": 3331.0, "PBEsol": 3105.0, "RPBE": 3214.0}, {"member": "monoclinic HfO₂", "note": "In r²SCAN it lies 315% above the host's phonon bands. The light atom with the largest share is H (93%), which is nearest to N at 1.02 Å.", "r²SCAN": 3402.0, "HSE06": 3451.0, "PBEsol": 3243.0, "RPBE": 3343.0}, {"member": "monoclinic ZrO₂", "note": "In r²SCAN it lies 321% above the host's phonon bands. The light atom with the largest share is H (93%), which is nearest to N at 1.02 Å.", "r²SCAN": 3391.0, "HSE06": 3440.0, "PBEsol": 3230.0, "RPBE": 3331.0}, {"member": "polar orthorhombic HfO₂", "note": "In r²SCAN it lies 336% above the host's phonon bands. The light atom with the largest share is H (94%), which is nearest to N at 1.02 Å.", "r²SCAN": 3427.0, "HSE06": 3489.0, "PBEsol": 3272.0, "RPBE": 3357.0}], "agreement": {"margin": 10.0, "all methods": {"on_each_member's_sign": {"agree": 4, "disagree": 0}, "on_each_pair's_order": {"agree": 6, "disagree": 0}}, "HSE06 against r²SCAN": {"on_each_member's_sign": {"agree": 4, "disagree": 0}, "on_each_pair's_order": {"agree": 6, "disagree": 0}, "mean_difference": 51.8, "mean_absolute_difference_as_percent_of_the_mean_size": 1.5, "mean_absolute_difference_in_changes_between_members_as_percent_of_their_mean_size": 10.2}, "PBEsol against r²SCAN": {"on_each_member's_sign": {"agree": 4, "disagree": 0}, "on_each_pair's_order": {"agree": 6, "disagree": 0}, "mean_difference": -164.0, "mean_absolute_difference_as_percent_of_the_mean_size": 4.8, "mean_absolute_difference_in_changes_between_members_as_percent_of_their_mean_size": 16.8}, "RPBE against r²SCAN": {"on_each_member's_sign": {"agree": 4, "disagree": 0}, "on_each_pair's_order": {"agree": 6, "disagree": 0}, "mean_difference": -64.8, "mean_absolute_difference_as_percent_of_the_mean_size": 1.9, "mean_absolute_difference_in_changes_between_members_as_percent_of_their_mean_size": 9.8}}}]}